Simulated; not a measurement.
{"material": "P6₃/mmc Ti₂AlC(0001) on Pm-3m LaAlO₃(110)", "family": "metals on semiconductors and insulators", "design": {"substrate": "LaAlO3 Pm-3m", "film": "Ti2AlC", "fit": 1}, "method": "One abrupt interface between two stoichiometric slabs in vacuum, at 0 K, with the film strained to the substrate. Indices are on the axes of each space group's standard setting. Each crystal was relaxed beforehand in r²SCAN+rVV10 in VASP. The learned potential PET-MAD ranked its faces and endings, and with D3 chose the arrangement, and but for magnetic metals and some other magnets set the film's thinning and inner displacements and each slab's far face, which DFT holds as they are. r²SCAN+rVV10 in our DFT code (PAW, 480 eV, dipole correction) relaxed up to 6 Å on each side of the interface, and the same atoms of each slab alone, for up to three pairs of endings. The values are those of the pair with the highest work of separation less the cost of its two cuts, which is the potential's less what the bare slabs gain in DFT. Band edges are those of the unstrained bulk crystals in HSE06, plus any spin–orbit shift from r²SCAN in VASP, lined up by the atoms' potentials in each slab's middle, and followed to the interface along any field there.", "check_against_measurements": {"summary": "The barriers were compared with published measurements on 249 pairs, whatever face was measured and with a pair's two barriers related by its measured gap, and were 0.45 eV off for electrons and 0.53 for holes (root mean square), with the largest misses on wide gaps. Their differences between two substrates under one metal beat predicting none, though for electrons only narrowly without the gaps of over 5 eV, but those between two metals on one substrate didn't: they were 0.44 eV off against 0.38, though 70% of those measured at 0.2 eV or more had the right sign. The works were compared with those of 62 pairs, mostly from liquid drops on ceramics or glass and then raised by 28% (the median by which the solid metals' calculated surface energies exceed their liquids' measured surface tensions), and were 0.76 J/m² too high on average, most of all on nitrides, SiC and diamond, and their differences were worse than predicting none (1.04 against 0.54 J/m²). The dipole is unchecked. Where two metals' barriers were calculated to differ by 0.65 eV or more, the measured difference was typically a third of that, so a ranking of metals is the calculation's, and may not hold in real contacts. The 25 electron barriers that were calculated at 0.6 eV or less, with 1.5 eV or more for holes, were 0.5 eV too low on average. About a fifth of the library was added after this comparison: most of its magnets, ordered alloys and semimetals, every crystal of over 24 atoms, and those with Pr, Nd or a noble gas. Eleven electron barriers with those metals, seven of them Cr's, were then 0.77 eV off, or 0.43 without Cr on BN, which was 2.2 eV too low. Three more were stopped unfinished.", "properties": {"electron barrier": {"bar": "missed, with an error in a change of substrate of 0.63 eV, against a bar of 0.40 and 1.31 for predicting no change", "least_change_taken_as_resolved": "0.65 eV"}, "hole barrier": {"bar": "missed, with an error in a change of substrate of 0.80 eV, against a bar of 0.40 and 1.71 for predicting no change", "least_change_taken_as_resolved": "0.8 eV"}}, "failed": {"a barrier's change between two metals on one substrate": "an error of 0.44 eV, against a bar of 0.40 and 0.38 for predicting no change", "work of separation": "an error in a change of 1.04 J/m², against a bar of 0.45 and 0.54 for predicting no change"}}, "known_limit": "Against measurements of liquid metals on crystals with a gap, this method's works of separation did worse than predicting no change. They are those of ideal, clean faces, and can be many times the measured ones, above all on diamond, SiC and nitrides.", "warnings": ["Nothing tests how far the two crystals would react in time, or whether this interface could be grown. Other faces, endings or oxygen contents can give very different values."], "caution": "Some of these results are doubtful; see the notes after them.", "substrate": {"formula": "LaAlO3", "space_group": "Pm-3m", "lattice_lengths_A": [3.775, 3.775, 3.775], "face": "(110)", "cells_in_the_ending": 1, "outer_planes_before_relaxing": "O, LaAlO at 1.3 Å, O₂ at 2.7 Å (the cut goes through a plane of O₂, and leaves it partly filled, with O)", "on_the_relaxed_bare_face": "each element's outermost atom lies at a depth of 0.0 Å for O, 0.9 Å for La and 1.1 Å for Al", "hse06_gap_eV": 4.87, "r2scan_rvv10_gap_without_spin_orbit_coupling_eV": 4.0, "spin_orbit_coupling_included": true, "bare_ionisation_energy_eV": 7.39, "bare_electron_affinity_eV": 2.53}, "film": {"formula": "Ti2AlC", "space_group": "P6_3/mmc", "lattice_lengths_A": [3.052, 3.052, 13.682], "face": "(0001)", "cells_in_the_ending": 1, "outer_planes_before_relaxing": "Ti, C at 1.1 Å, Ti at 2.3 Å", "on_the_relaxed_bare_face": "each element's outermost atom lies at a depth of 0.0 Å for Ti, 1.1 Å for C and 4.6 Å for Al", "note": "The lattice lengths are the unstrained crystal's, and the bare levels the strained film's.", "bare_work_function_eV": 4.82}, "fit": "10 cells of Ti₂AlC(0001) on 4 of LaAlO₃(110), with [1-100] along [1-10], in 80.6 Å² and 220 atoms; the film is strained by +1.0% and −1.1% in the plane and +0.1% along its normal", "values": {"electron_barrier_eV": 0.5, "hole_barrier_eV": 4.37, "work_of_separation_J_per_m2": 2.66, "shortest_distance_across_A": 2.0, "interface_dipole_eV": 1.8}, "standard_errors": {}, "definitions": {"electron_barrier_eV": "The substrate's conduction edge less the Fermi level.", "hole_barrier_eV": "The Fermi level less the substrate's valence edge.", "work_of_separation_J_per_m2": "The energy to part the interface into two relaxed slabs, with the film still strained.", "shortest_distance_across_A": "The shortest distance between an atom of the substrate and one of the film.", "interface_dipole_eV": "How far joining raises the film's levels against the substrate's, from where a common vacuum level puts them."}, "search": ["the learned potential PET-MAD, with D3's dispersion, relaxed 32 placings of 2 pairs of endings, and has a work of separation of 3.04 J/m² for this one", "LaAlO₃ ends, before relaxing and in one cell of its face, in O, LaAlO at 1.3 Å, O₂ at 2.7 Å (the cut goes through a plane of O₂, and leaves it partly filled, with O)", "Ti₂AlC ends, before relaxing and in one cell of its face, in Ti, C at 1.1 Å, Ti at 2.3 Å"], "other_endings": ["in the same DFT with Ti₂AlC ending in Al, Ti at 2.3 Å, which ranks 1.09 J/m² behind: electron barrier 0.93 eV, hole barrier 3.94 eV, dipole +0.84 eV and work of separation 1.57 J/m², with a bare work function of 4.30 eV for Ti₂AlC and Al–O nearest across (its joined cell's furthest atom, of O, moved 0.27 Å)"], "bonding": "shortest distance across 2.00 Å (Ti–O, the film's atom first); contacts within 1.17 times their covalent radii and 0.7 Å of both atoms' shortest: Ti–O 14.9 per nm² at 2.00–2.61 Å, Ti–La 2.5 per nm² at 3.07 Å", "structure": {"cell_A": [[0.0, 5.338, 0.0], [-15.099, 0.0, 0.0], [0.0, 0.0, 44.8]], "symbols": "O La Al O O O La Al O O O La Al O O O La Al O O O La Al O O O La Al O O O La Al O O O La Al O O O La Al O O O La Al O O O La Al O O O La Al O O O La Al O O O La Al O O O La Al O O O La Al O O O La Al O O O La Al O O O La Al O O O La Al O O O La Al O O O La Al O O O La Al O O O La Al O O O La Al O O O La Al O O O La Al O O O La Al O O Al Ti C Ti Al Ti C Ti Al Ti C Ti Al Ti C Ti Al Ti C Ti Al Ti C Ti Al Ti C Ti Al Ti C Ti Al Ti C Ti Al Ti C Ti Al Ti C Ti Al Ti C Ti Al Ti C Ti Al Ti C Ti Al Ti C Ti Al Ti C Ti Al Ti C Ti Al Ti C Ti Al Ti C Ti Al Ti C Ti", "substrate_atoms": 140, "positions_from_the_learned_potential_A": [[-9.44, 4.32, 6.84], [-11.32, 5.28, 7.81], [-9.44, 2.82, 7.92], [-11.32, 2.53, 7.74], [-9.44, 1.28, 9.05], [-9.44, 3.9, 9.37], [-11.33, 2.65, 10.55], [-9.44, 0.0, 10.53], [-11.32, 0.02, 10.53], [-9.44, 4.06, 11.94], [-9.44, 1.38, 11.82], [-11.32, 0.0, 13.2], [-9.44, 2.67, 13.2], [-11.32, 2.67, 13.2], [-9.44, 1.33, 14.54], [-9.44, 4.0, 14.54], [-11.32, 2.67, 15.87], [-9.44, 0.0, 15.87], [-11.32, 0.0, 15.87], [-9.44, 4.0, 17.21], [-9.44, 1.33, 17.21], [-11.32, 0.0, 18.54], [-9.44, 2.67, 18.54], [-11.32, 2.67, 18.54], [-9.42, 1.35, 19.92], [-9.41, 4.0, 19.9], [-11.33, 2.66, 21.17], [-9.44, 5.33, 21.21], [-11.32, 0.0, 21.18], [-9.48, 3.98, 22.55], [-9.42, 1.3, 22.62], [-11.38, 5.28, 23.74], [-9.52, 2.63, 23.91], [-11.38, 2.53, 23.84], [-9.8, 3.95, 25.23], [-5.66, 4.32, 6.84], [-7.55, 5.28, 7.81], [-5.66, 2.82, 7.92], [-7.55, 2.53, 7.74], [-5.66, 1.28, 9.05], [-5.66, 3.9, 9.37], [-7.55, 2.65, 10.55], [-5.66, 0.0, 10.53], [-7.55, 0.02, 10.53], [-5.66, 4.06, 11.94], [-5.66, 1.38, 11.82], [-7.55, 0.0, 13.2], [-5.66, 2.67, 13.2], [-7.55, 2.67, 13.2], [-5.66, 1.33, 14.54], [-5.66, 4.0, 14.54], [-7.55, 2.67, 15.87], [-5.66, 0.0, 15.87], [-7.55, 0.0, 15.87], [-5.66, 4.0, 17.21], [-5.66, 1.33, 17.21], [-7.55, 0.0, 18.54], [-5.66, 2.67, 18.54], [-7.55, 2.67, 18.54], [-5.66, 1.37, 19.98], [-5.66, 4.02, 19.91], [-7.56, 2.68, 21.21], [-5.66, 5.33, 21.26], [-7.54, 0.0, 21.28], [-5.66, 3.95, 22.58], [-5.66, 1.28, 22.77], [-7.62, 5.31, 23.83], [-5.66, 2.69, 23.99], [-7.61, 2.76, 24.0], [-5.66, 4.37, 25.3], [-1.89, 4.32, 6.84], [-3.77, 5.28, 7.81], [-1.89, 2.82, 7.92], [-3.77, 2.53, 7.74], [-1.89, 1.28, 9.05], [-1.89, 3.9, 9.37], [-3.78, 2.65, 10.55], [-1.89, 0.0, 10.53], [-3.77, 0.02, 10.53], [-1.89, 4.06, 11.94], [-1.89, 1.38, 11.82], [-3.77, 0.0, 13.2], [-1.89, 2.67, 13.2], [-3.77, 2.67, 13.2], [-1.89, 1.33, 14.54], [-1.89, 4.0, 14.54], [-3.77, 2.67, 15.87], [-1.89, 0.0, 15.87], [-3.77, 0.0, 15.87], [-1.89, 4.0, 17.21], [-1.89, 1.33, 17.21], [-3.77, 0.0, 18.54], [-1.89, 2.67, 18.54], [-3.77, 2.67, 18.54], [-1.9, 1.35, 19.92], [-1.91, 4.0, 19.9], [-3.77, 2.68, 21.21], [-1.89, 5.33, 21.21], [-3.78, 0.0, 21.27], [-1.84, 3.98, 22.55], [-1.91, 1.3, 22.62], [-3.7, 5.31, 23.83], [-1.8, 2.63, 23.91], [-3.7, 2.77, 24.0], [-1.51, 3.95, 25.23], [-13.21, 4.32, 6.84], [-15.1, 5.28, 7.81], [-13.21, 2.82, 7.92], [-15.1, 2.53, 7.74], [-13.21, 1.28, 9.05], [-13.21, 3.9, 9.37], [-0.0, 2.65, 10.55], [-13.21, 0.0, 10.53], [-15.1, 0.02, 10.53], [-13.21, 4.06, 11.94], [-13.21, 1.38, 11.82], [0.0, 0.0, 13.2], [-13.21, 2.67, 13.2], [0.0, 2.67, 13.2], [-13.21, 1.33, 14.54], [-13.21, 4.0, 14.54], [0.0, 2.67, 15.87], [-13.21, 0.0, 15.87], [0.0, 0.0, 15.87], [-13.21, 4.0, 17.21], [-13.21, 1.33, 17.21], [0.0, 0.0, 18.54], [-13.21, 2.67, 18.54], [0.0, 2.67, 18.54], [-13.21, 1.34, 19.89], [-13.21, 4.0, 19.87], [-15.09, 2.66, 21.17], [-13.21, 5.32, 21.17], [-0.0, 0.01, 21.18], [-13.21, 3.96, 22.5], [-13.21, 1.26, 22.54], [-15.05, 5.28, 23.74], [-13.21, 2.58, 23.86], [-15.04, 2.53, 23.82], [-13.21, 3.95, 25.17], [-2.63, 1.06, 37.96], [-4.15, 0.16, 35.72], [-2.64, 4.61, 34.56], [-2.64, 1.05, 33.41], [-4.15, 0.15, 31.16], [-2.63, 1.06, 28.92], [-2.69, 4.6, 27.79], [-4.3, 0.15, 26.76], [-5.65, 1.06, 37.96], [-7.17, 0.16, 35.72], [-5.66, 4.61, 34.56], [-5.66, 1.05, 33.41], [-7.17, 0.15, 31.16], [-5.66, 1.08, 29.02], [-5.66, 4.61, 28.01], [-7.01, 0.15, 26.76], [-4.14, 3.73, 37.96], [-5.66, 2.83, 35.72], [-4.15, 1.94, 34.56], [-4.15, 3.72, 33.41], [-5.66, 2.82, 31.16], [-4.12, 3.69, 28.99], [-4.16, 1.94, 27.81], [-5.66, 2.9, 26.77], [-8.67, 1.06, 37.96], [-10.19, 0.16, 35.72], [-8.68, 4.61, 34.56], [-8.68, 1.05, 33.41], [-10.19, 0.15, 31.16], [-8.69, 1.06, 28.92], [-8.63, 4.6, 27.79], [-10.02, 0.13, 26.59], [-7.16, 3.73, 37.96], [-8.68, 2.83, 35.72], [-7.17, 1.94, 34.56], [-7.17, 3.72, 33.41], [-8.68, 2.82, 31.16], [-7.2, 3.69, 28.99], [-7.15, 1.94, 27.81], [-8.66, 2.81, 26.58], [-11.69, 1.06, 37.96], [-13.21, 0.16, 35.72], [-11.7, 4.61, 34.56], [-11.7, 1.05, 33.41], [-13.21, 0.15, 31.16], [-11.7, 1.07, 28.8], [-11.67, 4.62, 27.66], [-13.21, 0.15, 26.54], [-10.18, 3.73, 37.96], [-11.7, 2.83, 35.72], [-10.19, 1.94, 34.56], [-10.19, 3.72, 33.41], [-11.7, 2.82, 31.16], [-10.21, 3.71, 28.87], [-10.16, 1.96, 27.7], [-11.67, 2.86, 26.41], [-14.71, 1.06, 37.96], [-1.13, 0.16, 35.72], [-14.72, 4.61, 34.56], [-14.72, 1.05, 33.41], [-1.13, 0.15, 31.16], [-14.72, 1.07, 28.81], [-14.74, 4.62, 27.66], [-1.29, 0.13, 26.59], [-13.2, 3.73, 37.96], [-14.72, 2.83, 35.72], [-13.21, 1.94, 34.56], [-13.21, 3.72, 33.41], [-14.72, 2.82, 31.16], [-13.21, 3.72, 28.81], [-13.21, 1.98, 27.65], [-14.74, 2.86, 26.41], [-1.12, 3.73, 37.96], [-2.64, 2.83, 35.72], [-1.13, 1.94, 34.56], [-1.13, 3.72, 33.41], [-2.64, 2.82, 31.16], [-1.11, 3.71, 28.87], [-1.15, 1.96, 27.7], [-2.65, 2.81, 26.58]], "relaxed_positions_A": [[-9.44, 4.32, 6.84], [-11.32, 5.28, 7.81], [-9.44, 2.82, 7.92], [-11.32, 2.53, 7.74], [-9.44, 1.28, 9.05], [-9.44, 3.9, 9.37], [-11.33, 2.65, 10.55], [-9.44, 0.0, 10.53], [-11.32, 0.02, 10.53], [-9.44, 4.06, 11.94], [-9.44, 1.38, 11.82], [-11.32, 0.0, 13.2], [-9.44, 2.67, 13.2], [-11.32, 2.67, 13.2], [-9.44, 1.33, 14.54], [-9.44, 4.0, 14.54], [-11.32, 2.67, 15.87], [-9.44, 0.0, 15.87], [-11.32, 0.0, 15.87], [-9.44, 4.0, 17.21], [-9.44, 1.33, 17.21], [-11.32, 0.0, 18.54], [-9.44, 2.67, 18.54], [-11.32, 2.67, 18.54], [-9.43, 1.35, 19.9], [-9.42, 4.01, 19.87], [-11.32, 2.65, 21.2], [-9.44, 5.33, 21.21], [-11.32, 0.01, 21.16], [-9.47, 3.97, 22.52], [-9.42, 1.28, 22.62], [-11.36, 5.29, 23.8], [-9.5, 2.68, 23.89], [-11.36, 2.58, 23.76], [-9.76, 3.97, 25.25], [-5.66, 4.32, 6.84], [-7.55, 5.28, 7.81], [-5.66, 2.82, 7.92], [-7.55, 2.53, 7.74], [-5.66, 1.28, 9.05], [-5.66, 3.9, 9.37], [-7.55, 2.65, 10.55], [-5.66, 0.0, 10.53], [-7.55, 0.02, 10.53], [-5.66, 4.06, 11.94], [-5.66, 1.38, 11.82], [-7.55, 0.0, 13.2], [-5.66, 2.67, 13.2], [-7.55, 2.67, 13.2], [-5.66, 1.33, 14.54], [-5.66, 4.0, 14.54], [-7.55, 2.67, 15.87], [-5.66, 0.0, 15.87], [-7.55, 0.0, 15.87], [-5.66, 4.0, 17.21], [-5.66, 1.33, 17.21], [-7.55, 0.0, 18.54], [-5.66, 2.67, 18.54], [-7.55, 2.67, 18.54], [-5.66, 1.37, 19.93], [-5.66, 4.03, 19.86], [-7.55, 2.67, 21.24], [-5.66, 5.33, 21.23], [-7.55, 0.01, 21.22], [-5.66, 3.96, 22.52], [-5.66, 1.28, 22.69], [-7.59, 5.33, 23.86], [-5.66, 2.73, 23.93], [-7.59, 2.75, 23.87], [-5.67, 4.19, 25.27], [-1.89, 4.32, 6.84], [-3.77, 5.28, 7.81], [-1.89, 2.82, 7.92], [-3.77, 2.53, 7.74], [-1.89, 1.28, 9.05], [-1.89, 3.9, 9.37], [-3.78, 2.65, 10.55], [-1.89, 0.0, 10.53], [-3.77, 0.02, 10.53], [-1.89, 4.06, 11.94], [-1.89, 1.38, 11.82], [-3.77, 0.0, 13.2], [-1.89, 2.67, 13.2], [-3.77, 2.67, 13.2], [-1.89, 1.33, 14.54], [-1.89, 4.0, 14.54], [-3.77, 2.67, 15.87], [-1.89, 0.0, 15.87], [-3.77, 0.0, 15.87], [-1.89, 4.0, 17.21], [-1.89, 1.33, 17.21], [-3.77, 0.0, 18.54], [-1.89, 2.67, 18.54], [-3.77, 2.67, 18.54], [-1.9, 1.35, 19.9], [-1.9, 4.01, 19.87], [-3.78, 2.67, 21.24], [-1.89, 5.33, 21.21], [-3.78, 0.0, 21.22], [-1.86, 3.98, 22.53], [-1.91, 1.28, 22.62], [-3.74, 5.33, 23.86], [-1.82, 2.68, 23.89], [-3.74, 2.76, 23.88], [-1.55, 3.96, 25.26], [-13.21, 4.32, 6.84], [-15.1, 5.28, 7.81], [-13.21, 2.82, 7.92], [-15.1, 2.53, 7.74], [-13.21, 1.28, 9.05], [-13.21, 3.9, 9.37], [-0.0, 2.65, 10.55], [-13.21, 0.0, 10.53], [-15.1, 0.02, 10.53], [-13.21, 4.06, 11.94], [-13.21, 1.38, 11.82], [0.0, 0.0, 13.2], [-13.21, 2.67, 13.2], [0.0, 2.67, 13.2], [-13.21, 1.33, 14.54], [-13.21, 4.0, 14.54], [0.0, 2.67, 15.87], [-13.21, 0.0, 15.87], [0.0, 0.0, 15.87], [-13.21, 4.0, 17.21], [-13.21, 1.33, 17.21], [0.0, 0.0, 18.54], [-13.21, 2.67, 18.54], [0.0, 2.67, 18.54], [-13.21, 1.35, 19.88], [-13.21, 4.01, 19.85], [-15.1, 2.65, 21.2], [-13.21, 5.32, 21.18], [-0.0, 0.01, 21.17], [-13.21, 3.96, 22.49], [-13.21, 1.25, 22.57], [-15.06, 5.29, 23.8], [-13.21, 2.64, 23.85], [-15.06, 2.57, 23.76], [-13.21, 3.93, 25.22], [-2.63, 1.09, 38.07], [-4.15, 0.19, 35.83], [-2.64, 4.63, 34.67], [-2.64, 1.07, 33.52], [-4.15, 0.18, 31.27], [-2.62, 1.1, 29.03], [-2.67, 4.64, 27.89], [-4.26, 0.24, 26.87], [-5.65, 1.09, 38.07], [-7.17, 0.19, 35.83], [-5.66, 4.63, 34.67], [-5.66, 1.07, 33.52], [-7.17, 0.18, 31.27], [-5.66, 1.12, 29.1], [-5.66, 4.65, 28.05], [-7.05, 0.24, 26.87], [-4.14, 3.76, 38.07], [-5.66, 2.86, 35.83], [-4.15, 1.96, 34.67], [-4.15, 3.74, 33.52], [-5.66, 2.85, 31.27], [-4.12, 3.74, 29.08], [-4.15, 2.0, 27.91], [-5.66, 2.93, 26.82], [-8.67, 1.09, 38.07], [-10.19, 0.19, 35.83], [-8.68, 4.63, 34.67], [-8.68, 1.07, 33.52], [-10.19, 0.18, 31.27], [-8.69, 1.1, 29.03], [-8.65, 4.64, 27.88], [-10.05, 0.16, 26.69], [-7.16, 3.76, 38.07], [-8.68, 2.86, 35.83], [-7.17, 1.96, 34.67], [-7.17, 3.74, 33.52], [-8.68, 2.85, 31.27], [-7.2, 3.74, 29.08], [-7.17, 2.0, 27.9], [-8.71, 2.86, 26.7], [-11.69, 1.09, 38.07], [-13.21, 0.19, 35.83], [-11.7, 4.63, 34.67], [-11.7, 1.07, 33.52], [-13.21, 0.18, 31.27], [-11.7, 1.09, 28.93], [-11.68, 4.63, 27.76], [-13.21, 0.16, 26.65], [-10.18, 3.76, 38.07], [-11.7, 2.86, 35.83], [-10.19, 1.96, 34.67], [-10.19, 3.74, 33.52], [-11.7, 2.85, 31.27], [-10.21, 3.75, 28.98], [-10.18, 1.99, 27.8], [-11.72, 2.85, 26.56], [-14.71, 1.09, 38.07], [-1.13, 0.19, 35.83], [-14.72, 4.63, 34.67], [-14.72, 1.07, 33.52], [-1.13, 0.18, 31.27], [-14.72, 1.09, 28.93], [-14.74, 4.63, 27.76], [-1.27, 0.16, 26.69], [-13.2, 3.76, 38.07], [-14.72, 2.86, 35.83], [-13.21, 1.96, 34.67], [-13.21, 3.74, 33.52], [-14.72, 2.85, 31.27], [-13.21, 3.74, 28.94], [-13.21, 1.98, 27.76], [-14.7, 2.85, 26.57], [-1.12, 3.76, 38.07], [-2.64, 2.86, 35.83], [-1.13, 1.96, 34.67], [-1.13, 3.74, 33.52], [-2.64, 2.85, 31.27], [-1.1, 3.75, 28.98], [-1.13, 1.99, 27.8], [-2.61, 2.86, 26.7]], "largest_force_eV_per_A": 0.05}, "notes_on_the_results": {"warnings": ["LaAlO₃'s bare levels, and so the dipole, are those of its partly filled plane, and may be far from a real surface's. So may the line-up, where the crystals hardly bond."]}, "run_times": ["structure search with the learned potential PET-MAD and D3 (220 atoms): 671 s on 16 vCPUs (AMD EPYC).", "r²SCAN+rVV10 potentials and edges of a bulk crystal in our DFT code (5 atoms): 4 s on 16 vCPUs (AMD EPYC).", "HSE06 band edges of a bulk crystal in our DFT code (5 atoms): 5 s on 16 vCPUs (AMD EPYC).", "r²SCAN+rVV10 relaxation of a slab in our DFT code, 5 runs (80 to 220 atoms): 135 to 1,427 s each on 16 vCPUs (AMD EPYC).", "r²SCAN+rVV10 single point of a slab in our DFT code, 5 runs (80 to 220 atoms): 45 to 351 s each on 16 vCPUs (AMD EPYC)."]}